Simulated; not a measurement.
{"formula": "SrB2Se6", "space_group": "Cmce", "property": "orbital make-up of the electronic states", "method": {"name": "r²SCAN+rVV10, with Löwdin's projections of the states", "program": "our DFT code", "known_error": "In our tests on 61 crystals, our DFT code and VASP agreed within 0.05 eV on a centre and 1 point on a share nine times in ten, but another choice of orbitals often changes a share by 10 to 60% of itself, and typically moves a centre by 0.1 eV, or by 0.3 for an early metal's d and 0.7 for a metal's p."}, "notes": ["Our DFT code projects the states on free atoms' orbitals, made orthogonal by Löwdin's method, and our own script averages over energy, so counts and shares are approximate.", "A shell's centre is the mean energy of the middle 80% of its filled states, over all its element's atoms, and its marks are the means around their 10% and 90% points. Its count includes its share of the bonds, so a formally empty shell has one too.", "Energies are from the valence-band top, and states are counted down to −17 eV. A shell may have gaps between its marks, so its centre is a mean and needn't be a level. Weight in a distant band can pull a mark far out, and the centre too.", "The shares of the highest filled and the lowest empty state are means over any states that are degenerate with them. Those within 0.3 eV can differ, since a flatter band nearby can outweigh that state.", "The rest of the states lies in shells that aren't named, such as most elements' outer s, or in no orbital, as between the atoms. Most metals' empty p shells aren't projected on, so their neighbours' counts and shares take in part of that weight.", "The empty d shell of Sr is projected on for the shares, and not for the counts.", "The d shell of Sr is wide enough to take in part of the neighbours' states, so its weight in the filled states can be too high.", "These states are calculated without spin–orbit coupling, which would split Se 4p.", "The remaining notes are on the crystal's structure and ground state.", "The gap in r²SCAN+rVV10 is typically 20 to 30% too narrow, by our tests."], "caution": "The crystal's structure or ground state is in some doubt; see the notes after the results.", "values": {"filled_shells": {"B 2p": {"electrons_per_atom": 2.3, "centre_eV": null, "lower_mark_eV": null, "upper_mark_eV": -2.3}, "Se 4p": {"electrons_per_atom": 4.3, "centre_eV": -3.09, "lower_mark_eV": -6.5, "upper_mark_eV": -0.9}}, "shares_within_0.3_eV_of_the_valence_band_top_percent": {"Se 4p": 93, "Sr 4d": 3, "B 2p": 1, "the rest": 3}, "shares_within_0.3_eV_of_the_conduction_band_bottom_percent": {"Se 4p": 72, "Sr 4d": 5, "B 2p": 4, "the rest": 18}, "shares_of_the_highest_filled_state_percent": {"Se 4p": 96, "B 2p": 3, "the rest": 1}, "shares_of_the_lowest_empty_state_percent": {"Se 4p": 64, "B 2p": 8, "the rest": 29}}, "structure": {"cell": {"a": 12.615, "b": 6.89, "c": 10.098}, "sites": [["Sr", "4a", 0, 0, 0], ["B", "8d", 0.3933, 0, 0], ["Se", "8f", 0, 0.0897, 0.3537], ["Se", "16g", 0.1915, 0.2122, 0.5893]], "relaxed_in": "r²SCAN+rVV10", "starting_structure": "a guess, made by putting other elements into another crystal's structure, and relaxing or resizing it with learned potentials"}, "ground_state": {"method": "r²SCAN+rVV10", "program": "our DFT code", "energy_above_hull_meV_per_atom": 21, "magnetic_order": "none"}, "notes_on_the_results": {"notes": ["Part of B 2p lies far down, among the s bands, which pull its lower mark down to −13.8 eV, and can pull its centre too, which comes out at −6.35 eV, so neither is given as a value.", "The remaining notes are on the crystal's structure and ground state.", "The crystal's strongest bonds, judged by their lengths, formed layers before its relaxation, and now form a three-dimensional network."]}, "run_times": {"this_property": ["Our DFT code, r²SCAN+rVV10 single point with density of states, 2 runs (18 atoms, 48 k-points, 486-point k-mesh for the density of states): 34 to 36 s each on 16 vCPUs (AMD EPYC).", "Of these, the runs added for the analysis of the shells (methods run: r²SCAN+rVV10) used 9.6 vCPU-minutes.", "Of these, the runs added for the analysis of the band edges (methods run: r²SCAN+rVV10) used 9.1 vCPU-minutes.", "A calculation may also rest on runs that weren't added for it."]}}